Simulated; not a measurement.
{"film": "amorphous In–Ga–Zn oxide (In:Ga:Zn = 3:2:1)", "defect": "an added N₂ molecule", "series": "N₂ molecules in amorphous In–Ga–Zn oxide (In:Ga:Zn = 3:2:1), from site to site", "method": "Plane-wave PAW DFT in our DFT code, at the one k-point (¼, ¼, ¼) and at the film's own fixed lattice. r²SCAN found the structures, with the middle of a smooth cutoff at 330 eV in the searches and then at 540 eV. HSE06, DD-PBE0 and HISS are single points at those structures, at 510 eV. DD-PBE0 has 1/ε∞ = 0.267 of exact exchange, by the film's calculated ε∞, and HISS is a double range-separated hybrid. An even number of electrons was relaxed without spin, and then tested for a lower magnetic state in r²SCAN, but not in the hybrids. \"HSE06, relaxed\" is no single point, but has each structure converged again in HSE06. At each charge DFT relaxed starting structures about the site. Where a first round of those gave a form of the wanted sort, with an even number of electrons, a learned potential proposed more. The lowest form of that sort was taken, which needn't be the lowest in the cell. Where hops were searched, it then settled, step by step, into any lower minimum that it reaches with its charge kept, either over less than 0.2 eV or, if that minimum is no hop away, by a way no higher than its lowest hop. The film wasn't annealed about it. Only whole, neutral N₂ was searched. The first starts lay within about 3.5 Å of the chosen O, and were followed wherever they relaxed to. No dispersion correction was added, which would lower a molecule's energy in the film. Its turning and rattling are treated as harmonic vibrations, which is crude in a wide void. A hop moves the defect by over 1.5 Å, or changes which anions are bonded to each other. It keeps its charge all the way, and in r²SCAN has a barrier back of at least 0.15 eV. Ways on which the charge leaves for a band weren't aimed at, and don't count. A hop may only cross the void that it's in, and leaving that can take several times as much, so the lowest doesn't show how mobile it is. It starts beside its cell's widest void, so the barriers to leaving that are probably higher than those between narrower places. A hop's barrier is r²SCAN's highest saddle over the start, with no zero-point energy or correction for images. Where it has several, those within 0.1 eV of that one were tested too, and some lower ones, as where its prefactor is large. Its rate adds the waiting time over any of them that lengthens the wait by a quarter or more in some method. An untested one may still be the slowest. A rate is along that one way, and counts no time in any minimum but the start. A hop's end may fall further. A single hop may be undone, so these aren't the activation energies of diffusion. Climbing-image nudged elastic bands (NEBs) ran towards the likeliest neighbouring minima. A saddle was sought at each hump, and any that converged was relaxed down both sides, until saddles, or NEBs with no hump, joined the two ends, or a few rounds had run. The lowest hops found are given, with each sort of end in turn. Rates are from harmonic transition-state theory with quantum modes and no thermal expansion, times Skodje and Truhlar's tunnelling factor for a parabolic barrier. A prefactor is one saddle's rate divided by exp(−barrier/kT), so it includes the zero-point energy, which the barrier leaves out. Every method's rate has r²SCAN's prefactor, in which any other mode within 15 cm⁻¹ of zero counts as 15. The modes are the whole cell's, at the lower cutoff. Structures and charges are r²SCAN's. A way that was still unjoined after a few rounds of NEBs was dropped, unless those put it under every joined hop, in which case more were run. In, Ga and Zn count as bonded to O, F or N within 2.65, 2.35 and 2.5 Å, and to Cl within 0.35 more. Two anions are bonded within 2.1 Å, or 2.3 with Cl. A metal's count of O leaves out an added O₂. Its bond to O is broken or made if it passes that length by 0.15 Å on both sides.", "film's_making": "The film is modelled by 8 cubic, periodic and stoichiometric cells of 174 atoms, with no surface and no hydrogen of their own. A learned potential cooled each from a melt, at 10 K/ps from 1,900 to 700 K, at no pressure. r²SCAN relaxed the cells to zero pressure, though a cube keeps a shear stress of about 1 GPa, and aged them: it put a vacancy (neutral, and +2) or a proton at each O, or a hydride beside each metal atom, relaxed, undid that and relaxed again, and kept any form that was over 0.04 eV lower with no O–O or metal–metal bond. A wider search can still find lower ones. A sputtered or ALD film isn't made so, and its structure may differ.", "known_errors": "At 14 sites of seven such defects in two compositions, r²SCAN's search was repeated with about twice the starts and paths. Two, of F and Cl in an O's place, found lower starts and hadn't ended. Of the others' 14 lowest barriers, eight stayed within 0.05 eV, and six fell, by 3 to 23%, so a lower hop is often missed. Converged again in cells four times as large, in r²SCAN at the lower cutoff, 13 barriers moved by 0.06 eV (root mean square; 4% of their mean), and one of them by about 20%. Another, which moves 26 atoms, didn't converge there. At the same structures, 94 r²SCAN barriers, none of them O₂'s, differed in VASP by 0.05 eV (root mean square; 4% of their mean), and the oxide ion's by 9%. Against the RPA at the same structures, 131 barriers of F, Cl, N₂ and the oxide ion differed by 8% in r²SCAN, 4% in HSE06, 5% in DD-PBE0 and 14% in HISS (root mean squares, over their mean of 1.3 eV). These defects' prefactors weren't tested, and nor was the harmonic approximation.", "lab_check": "We know of no measured barrier or rate that is surely this defect's, so these values are unchecked.", "cell": {"atoms": "In36 Ga24 Zn12 O102", "side_Å": 13.08, "film's_density_g/cm³": 6.15}, "site": "cell 2, site 89, an O that was chosen beside its cell's widest void", "charges": [{"charge": "0", "start": {"it_is": "an N₂ molecule", "bonds": ["N–N at 1.093 Å"], "its_anions": [{"atom": "N", "its_metals_(and_how_many_O_each_has)": "none", "Bader_charge_e": -0.03}, {"atom": "N", "its_metals_(and_how_many_O_each_has)": "none", "Bader_charge_e": -0.03}]}, "search": "12 relaxations at neighbouring places, 9 NEBs and 5 saddles, some of which may be the same", "hops": [{"hop": "N₂ moves to another place", "its_move_Å": 4.84, "saddles_on_the_way": 1, "film's_change": {"furthest_move": "N by 5.05 Å", "move_over_0.5_Å": "2 N, 1 Zn, 2 O and 1 In", "bonds_broken": "1 Zn–O", "bonds_made": "2 In–O, 1 Ga–O and 1 Zn–O"}, "saddle": {"its_unstable_mode_moves_most": "N", "bonds": ["N–N at 1.096 Å"], "its_anions": [{"atom": "N", "its_metals_(and_how_many_O_each_has)": "none", "Bader_charge_e": -0.11}, {"atom": "N", "its_metals_(and_how_many_O_each_has)": "none", "Bader_charge_e": 0.04}], "atoms_within_3.5_Å_of_the_moving_N_xyz": "N 0.00 0.00 0.00; N -0.52 -0.06 -0.97; O 0.11 -2.44 -0.76; O 1.04 2.37 0.13; O -1.76 -1.03 1.61; O 2.13 0.33 -1.44; Zn -0.82 2.46 -0.70; O -2.38 1.47 -0.24; Ga -2.72 0.48 1.25; O 2.72 -1.26 1.16; In -1.48 -2.84 0.54; In 3.19 0.59 0.30; Ga 2.12 -1.35 -2.07", "imaginary_wavenumber_cm⁻¹": 68}, "end": {"it_is": "an N₂ molecule", "bonds": ["N–N at 1.096 Å"], "its_anions": [{"atom": "N", "its_metals_(and_how_many_O_each_has)": "In at 2.64 Å (6 O)", "Bader_charge_e": -0.06}, {"atom": "N", "its_metals_(and_how_many_O_each_has)": "none", "Bader_charge_e": -0.04}]}, "end_over_the_start_eV": {"r²SCAN": 1.68, "HSE06": 1.82, "DD-PBE0": 1.8, "HISS": 1.85, "HSE06, relaxed": 1.82}, "barrier_eV": {"r²SCAN": 1.91, "HSE06": 2.05, "DD-PBE0": 2.03, "HISS": 2.09, "HSE06, relaxed": 2.08}, "barrier's_range_across_methods": {"eV": 0.17, "percent_of_their_mean": 9}, "repeats": [{"method": "r²SCAN in VASP 6.6.1, with its usual PAW potentials (In_d, Ga_d, Zn, O and N), at 600 eV and at the same k-point and structures. Where a filled level lies within 0.5 eV of the conduction edge, the lower of a singlet and a triplet is taken. A charged cell's PBEsol start warns of BRMIX, as it begins from neutral atoms.", "barrier_eV": 1.95}], "zero-point_change_eV": 0.04, "rates": {"100 °C": {"prefactor_THz": 0.036, "log10_of_the_rate_per_second": {"r²SCAN": -15.3, "HSE06": -17.1, "DD-PBE0": -16.9, "HISS": -17.7, "HSE06, relaxed": -17.5}, "range_in_decades": 2.4}, "250 °C": {"prefactor_THz": 0.039, "log10_of_the_rate_per_second": {"r²SCAN": -7.9, "HSE06": -9.1, "DD-PBE0": -9.0, "HISS": -9.5, "HSE06, relaxed": -9.4}, "range_in_decades": 1.7}, "400 °C": {"prefactor_THz": 0.04, "log10_of_the_rate_per_second": {"r²SCAN": -3.7, "HSE06": -4.7, "DD-PBE0": -4.6, "HISS": -5.0, "HSE06, relaxed": -5.0}, "range_in_decades": 1.3}}}], "barriers_of_the_other_hops_that_were_found,_in_r²SCAN_at_the_lower_cutoff_eV": [3.13]}], "note_on_the_runs": "A run of rough relaxations has up to four, with the time of all and the steps of the longest.", "run_times": ["rough r²SCAN relaxations of a search, in our DFT code, 3 runs (176 atoms): 938 to 1,496 s each on 4 vCPUs (AMD EPYC 9755, Intel Xeon).", "rough r²SCAN bands, with their saddles and descents, in our DFT code, 9 runs (176 atoms): 250 to 5,902 s each on 4 vCPUs (AMD EPYC, AMD EPYC 9755, Intel Xeon).", "r²SCAN saddle search and single point, in our DFT code (176 atoms): 239 s on 8 vCPUs (AMD EPYC).", "single points in HSE06, DD-PBE0, HISS, with the search for lower states, in our DFT code, 2 runs (176 atoms): 2,250 to 2,483 s each on 16 vCPUs (Intel Xeon).", "HSE06 saddle search and single point, in our DFT code (176 atoms): 846 s on 16 vCPUs (AMD EPYC).", "r²SCAN relaxation and single point, in our DFT code (176 atoms): 383 s on 8 vCPUs (Intel Xeon).", "HSE06 relaxation and single point, in our DFT code (176 atoms): 775 s on 16 vCPUs (AMD EPYC 9755).", "the whole cell's rough r²SCAN force constants, by finite differences, in our DFT code, 2 runs (176 atoms): 228 to 231 s each on one H100."]}